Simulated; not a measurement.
{"film": "amorphous In–Ga–Zn oxide (In:Ga:Zn = 1:3:6)", "defect": "an added O₂ molecule", "series": "O₂ molecules in amorphous In–Ga–Zn oxide (In:Ga:Zn = 1:3:6), from site to site", "method": "Plane-wave PAW DFT in our DFT code, at the one k-point (¼, ¼, ¼) and at the film's own fixed lattice. r²SCAN found the structures, with the middle of a smooth cutoff at 330 eV in the searches and then at 540 eV. HSE06, DD-PBE0 and HISS are single points at those structures, at 510 eV. DD-PBE0 has 1/ε∞ = 0.288 of exact exchange, by the film's calculated ε∞, and HISS is a double range-separated hybrid. An even number of electrons was relaxed without spin, and then tested for a lower magnetic state in r²SCAN, but not in the hybrids. \"HSE06, relaxed\" is no single point, but has each structure converged again in HSE06. At each charge DFT relaxed starting structures about the site. Where a first round of those gave a form of the wanted sort, with an even number of electrons, a learned potential proposed more. The lowest form of that sort was taken, which needn't be the lowest in the cell. Where hops were searched, it then settled, step by step, into any lower minimum that it reaches with its charge kept, either over less than 0.2 eV or, if that minimum is no hop away, by a way no higher than its lowest hop. The film wasn't annealed about it. The two added O stay bonded: as a molecule at 0, a superoxide at −1 and a peroxide at −2. Unlike other even forms, the molecule was relaxed with spin, as a triplet, and has to keep at least 1.4 of its spin of 2 on its own atoms. Two separate added O may lie lower, and so may the charge −4, as two oxide ions. The first starts lay within about 3.5 Å of the chosen O, and were followed wherever they relaxed to. No dispersion correction was added, which would lower a molecule's energy in the film. Its turning and rattling are treated as harmonic vibrations, which is crude in a wide void. A hop moves the defect by over 1.5 Å, or changes which anions are bonded to each other. It keeps its charge all the way, and in r²SCAN has a barrier back of at least 0.15 eV. Ways on which the charge leaves for a band weren't aimed at, and don't count. A hop may only cross the void that it's in, and leaving that can take several times as much, so the lowest doesn't show how mobile it is. It starts beside its cell's widest void, so the barriers to leaving that are probably higher than those between narrower places. Only the triplet's moves to other voids were aimed at, and at most sites only to those in which the molecule has at least 1.6 of its spin. That shuts out narrow voids, and any where it shares its spin with the film's O. A way counts if it keeps 1.4 at every minimum, though it may have less at a saddle. Splitting, or bonding to the film's O as a singlet, may be easier. A hop's barrier is r²SCAN's highest saddle over the start, with no zero-point energy or correction for images. Where it has several, those within 0.1 eV of that one were tested too, and some lower ones, as where its prefactor is large. Its rate adds the waiting time over any of them that lengthens the wait by a quarter or more in some method. An untested one may still be the slowest. A rate is along that one way, and counts no time in any minimum but the start. A hop's end may fall further. A single hop may be undone, so these aren't the activation energies of diffusion. Climbing-image nudged elastic bands (NEBs) ran towards the likeliest neighbouring minima. A saddle was sought at each hump, and any that converged was relaxed down both sides, until saddles, or NEBs with no hump, joined the two ends, or a few rounds had run. The lowest hops found are given, with each sort of end in turn. Rates are from harmonic transition-state theory with quantum modes and no thermal expansion, times Skodje and Truhlar's tunnelling factor for a parabolic barrier. A prefactor is one saddle's rate divided by exp(−barrier/kT), so it includes the zero-point energy, which the barrier leaves out. Every method's rate has r²SCAN's prefactor, in which any other mode within 15 cm⁻¹ of zero counts as 15. The modes are the whole cell's, at the lower cutoff. Structures and charges are r²SCAN's. A way that was still unjoined after a few rounds of NEBs was dropped, unless those put it under every joined hop, in which case more were run. In, Ga and Zn count as bonded to O, F or N within 2.65, 2.35 and 2.5 Å, and to Cl within 0.35 more. Two anions are bonded within 2.1 Å, or 2.3 with Cl. A metal's count of O leaves out an added O₂. Its bond to O is broken or made if it passes that length by 0.15 Å on both sides.", "film's_making": "The film is modelled by 8 cubic, periodic and stoichiometric cells of 154 atoms, with no surface and no hydrogen of their own. A learned potential cooled each from a melt, at 10 K/ps from 1,900 to 700 K, at no pressure. r²SCAN relaxed the cells to zero pressure, though a cube keeps a shear stress of about 1 GPa, and aged them: it put a vacancy (neutral, and +2) or a proton at each O, or a hydride beside each metal atom, relaxed, undid that and relaxed again, and kept any form that was over 0.04 eV lower with no O–O or metal–metal bond. A wider search can still find lower ones. A sputtered or ALD film isn't made so, and its structure may differ.", "known_errors": "At 14 sites of seven such defects in two compositions, r²SCAN's search was repeated with about twice the starts and paths. Two, of F and Cl in an O's place, found lower starts and hadn't ended. Of the others' 14 lowest barriers, eight stayed within 0.05 eV, and six fell, by 3 to 23%, so a lower hop is often missed. Converged again in cells four times as large, in r²SCAN at the lower cutoff, 13 barriers moved by 0.06 eV (root mean square; 4% of their mean), and one of them by about 20%. Another, which moves 26 atoms, didn't converge there. At the same structures, 94 r²SCAN barriers, none of them O₂'s, differed in VASP by 0.05 eV (root mean square; 4% of their mean), and the oxide ion's by 9%. Against the RPA at the same structures, 131 barriers of F, Cl, N₂ and the oxide ion differed by 8% in r²SCAN, 4% in HSE06, 5% in DD-PBE0 and 14% in HISS (root mean squares, over their mean of 1.3 eV). These defects' prefactors weren't tested, and nor was the harmonic approximation.", "lab_check": "We know of no measured barrier or rate that is surely this defect's, so these values are unchecked.", "cell": {"atoms": "In7 Ga21 Zn42 O84", "side_Å": 12.36, "film's_density_g/cm³": 5.44}, "site": "cell 5, site 142, an O that was chosen beside its cell's widest void", "charges": [{"charge": "0", "start": {"it_is": "a triplet O₂ molecule", "bonds": ["O–O at 1.215 Å"], "its_anions": [{"atom": "O", "its_metals_(and_how_many_O_each_has)": "none", "Bader_charge_e": -0.06, "spin": 0.9}, {"atom": "O", "its_metals_(and_how_many_O_each_has)": "Zn at 2.43 Å (4 O)", "Bader_charge_e": -0.08, "spin": 0.9}]}, "other_charges'_lowest_forms,_with_electrons_at_the_conduction_edge": {"−1": {"away_Å": 0.7, "over_this_start,_with_that_move_but_no_barrier_eV": {"r²SCAN": -0.37, "HSE06": -0.62, "DD-PBE0": -1.05, "HISS": -0.92, "HSE06, relaxed": -0.64}}, "−2": {"away_Å": 0.9, "over_this_start,_with_that_move_but_no_barrier_eV": {"r²SCAN": -0.63, "HSE06": -1.07, "DD-PBE0": -1.92, "HISS": -1.69, "HSE06, relaxed": -1.11}}}, "search": "12 relaxations at neighbouring places, 6 NEBs and 2 saddles, some of which may be the same", "hops": "None with a converged saddle, and its charge and spin kept all the way, was found within about 3.5 eV, which doesn't show that there is none.", "notes": ["r²SCAN's search found a way at about 2.64 eV on which its charge or spin doesn't stay in place, and which isn't counted.", "In r²SCAN, HSE06, DD-PBE0, HISS and relaxed HSE06, another charge's lowest form lies under this one, so it may sooner change its charge in a film that has free electrons. Doing so in place may take more."]}], "note_on_the_runs": "A run of rough relaxations has up to four, with the time of all and the steps of the longest.", "run_times": ["rough r²SCAN relaxations of a search, in our DFT code, 3 runs (156 atoms): 784 to 1,858 s each on 8 vCPUs (AMD EPYC, Intel Xeon).", "rough r²SCAN bands, with their saddles and descents, in our DFT code, 6 runs (156 atoms): 683 to 8,235 s each on 8 vCPUs (AMD EPYC, Intel Xeon)."]}